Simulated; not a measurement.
{"series": "Light impurities in Ni₂Al₃, at Al vacancies", "what_changes": "the guest", "about": "These values are gathered from the members' own records, and the series may have further members that aren't given here. A pair of members is compared in the methods that have both. The methods disagree on it if two put it in opposite orders, each by more than any stated margin, and it's otherwise too close to tell if one is within that margin. Signs are counted likewise. A percentage is null where the mean size is within the margin. Agreement between methods doesn't show that they're right.", "quantities": [{"quantity": "the static solution energy from the guest's element, with the removed atom going to its own pure element, in eV", "methods_and_checks": ["Calculated in VASP, in an ideal crystal, at r²SCAN's structures, which began from learned potentials' searches. The other methods are single points. We found no sound measurement for this sort of guest and host, so these values are unchecked."], "members": [{"member": "H", "note": "The guest's element is taken as H₂ gas. Al has 2 kinds of site, and its lowest vacancy found is on the Wyckoff site 1a alone, and on the site 2d with the guest, so the binding energy includes that move.", "r²SCAN": 2.78, "r²SCAN+rVV10": 2.81, "PBEsol": 2.57, "RPBE": 2.6}, {"member": "He", "note": "The guest's element is taken as He gas. Al has 2 kinds of site, and its lowest vacancy found is on the Wyckoff site 1a alone, and on the site 2d with the guest, so the binding energy includes that move. Its own record lists a doubt.", "r²SCAN": 4.8, "r²SCAN+rVV10": 4.86, "PBEsol": 4.6, "RPBE": 4.38}, {"member": "B", "note": "The guest's element is taken as α-rhombohedral B. In the lowest interstitial at least one of the host's atoms has left its own site, which may take a high barrier. The values assume that such an atom stays near, though it may go off altogether and leave the guest with a vacancy. By the quicker settings, the guest in the undisturbed crystal lies about 0.5 eV higher, and would have a higher solution energy, a stronger binding to vacancies and perhaps a lower barrier, by up to that much. Al has 2 kinds of site, and its lowest vacancy found is on the Wyckoff site 1a with or without the guest. Its own record lists a doubt.", "r²SCAN": 2.1, "r²SCAN+rVV10": 2.07, "PBEsol": 1.96, "RPBE": 2.02}, {"member": "C", "note": "The guest's element is taken as diamond, which is not its standard state. Al has 2 kinds of site, and its lowest vacancy found is on the Wyckoff site 1a with or without the guest.", "r²SCAN": 4.5, "r²SCAN+rVV10": 4.49, "PBEsol": 4.32, "RPBE": 4.23}, {"member": "N", "note": "The guest's element is taken as N₂ gas. In the lowest interstitial at least one of the host's atoms has left its own site, which may take a high barrier. The values assume that such an atom stays near, though it may go off altogether and leave the guest with a vacancy. By the quicker settings, the guest in the undisturbed crystal lies about 0.1 eV higher, and would have a higher solution energy, a stronger binding to vacancies and perhaps a lower barrier, by up to that much. Al has 2 kinds of site, and its lowest vacancy found is on the Wyckoff site 1a alone, and on the site 2d with the guest, so the binding energy includes that move. That vacancy isn't a plain one: with the guest a host atom takes another element's site. Its own record lists a doubt.", "r²SCAN": 2.98, "r²SCAN+rVV10": 2.89, "PBEsol": 2.69, "RPBE": 2.98}, {"member": "O", "note": "The guest's element is taken as O₂ gas. Al has 2 kinds of site, and its lowest vacancy found is on the Wyckoff site 1a alone, and on the site 2d with the guest, so the binding energy includes that move. That vacancy isn't a plain one: with the guest a host atom takes another element's site.", "r²SCAN": -0.13, "r²SCAN+rVV10": -0.19, "PBEsol": -0.21, "RPBE": 0.01}, {"member": "F", "note": "The guest's element is taken as F₂ gas. Al has 2 kinds of site, and its lowest vacancy found is on the Wyckoff site 1a alone, and on the site 2d with the guest, so the binding energy includes that move. That vacancy isn't a plain one: with the guest a host atom takes another element's site.", "r²SCAN": -0.15, "r²SCAN+rVV10": -0.17, "PBEsol": -0.08, "RPBE": -0.04}, {"member": "P", "note": "The guest's element is taken as P₂ gas, which is not its standard state. Al has 2 kinds of site, and its lowest vacancy found is on the Wyckoff site 1a alone, and on the site 2d with the guest, so the binding energy includes that move.", "r²SCAN": -0.48, "r²SCAN+rVV10": -0.7, "PBEsol": -0.84, "RPBE": -0.11}, {"member": "S", "note": "The guest's element is taken as S₂ gas, which is not its standard state. In the lowest interstitial at least one of the host's atoms has left its own site, which may take a high barrier. The values assume that such an atom stays near, though it may go off altogether and leave the guest with a vacancy. By the quicker settings, the guest in the undisturbed crystal lies about 0.5 eV higher, and would have a higher solution energy, a stronger binding to vacancies and perhaps a lower barrier, by up to that much. Al has 2 kinds of site, and its lowest vacancy found is on the Wyckoff site 1a alone, and on the site 2d with the guest, so the binding energy includes that move. Its own record lists a doubt.", "r²SCAN": 0.98, "r²SCAN+rVV10": 0.77, "PBEsol": 0.49, "RPBE": 1.15}, {"member": "Cl", "note": "The guest's element is taken as Cl₂ gas. In the lowest interstitial at least one of the host's atoms has left its own site, which may take a high barrier. The values assume that such an atom stays near, though it may go off altogether and leave the guest with a vacancy. By the quicker settings, the guest in the undisturbed crystal lies about 1.2 eV higher, and would have a higher solution energy, a stronger binding to vacancies and perhaps a lower barrier, by up to that much. Al has 2 kinds of site, and its lowest vacancy found is on the Wyckoff site 1a alone, and on the site 2d with the guest, so the binding energy includes that move. That vacancy isn't a plain one: with the guest a host atom leaves its site. Its own record lists a doubt.", "r²SCAN": 2.66, "r²SCAN+rVV10": 2.51, "PBEsol": 2.4, "RPBE": 2.61}, {"member": "Ar", "note": "The guest's element is taken as Ar gas. Al has 2 kinds of site, and its lowest vacancy found is on the Wyckoff site 1a alone, and on the site 2d with the guest, so the binding energy includes that move. That vacancy isn't a plain one: with the guest a host atom leaves its site.", "r²SCAN": 6.5, "r²SCAN+rVV10": 6.37, "PBEsol": 6.06, "RPBE": 6.21}, {"member": "Br", "note": "The guest's element is taken as Br₂ gas, which is not its standard state. In the lowest interstitial at least one of the host's atoms has left its own site, which may take a high barrier. The values assume that such an atom stays near, though it may go off altogether and leave the guest with a vacancy. Al has 2 kinds of site, and its lowest vacancy found is on the Wyckoff site 1a alone, and on the site 2d with the guest, so the binding energy includes that move. Its own record lists a doubt.", "r²SCAN": 3.24, "r²SCAN+rVV10": 3.05, "PBEsol": 2.65, "RPBE": 3.14}, {"member": "I", "note": "The guest's element is taken as I₂ gas, which is not its standard state. In the lowest interstitial at least one of the host's atoms has left its own site, which may take a high barrier. The values assume that such an atom stays near, though it may go off altogether and leave the guest with a vacancy. By the quicker settings, the guest in the undisturbed crystal lies about 1.4 eV higher, and would have a higher solution energy, a stronger binding to vacancies and perhaps a lower barrier, by up to that much. Al has 2 kinds of site, and its lowest vacancy found is on the Wyckoff site 1a alone, and on the site 2d with the guest, so the binding energy includes that move. Its own record lists a doubt.", "r²SCAN": 3.44, "r²SCAN+rVV10": 3.18, "PBEsol": 2.77, "RPBE": 3.44}], "agreement": {"margin": 0.03, "all methods": {"on_each_member's_sign": {"agree": 12, "disagree": 0, "too_close_to_tell": 1}, "on_each_pair's_order": {"agree": 75, "disagree": 2, "too_close_to_tell": 1}}, "r²SCAN+rVV10 against r²SCAN": {"on_each_member's_sign": {"agree": 13, "disagree": 0}, "on_each_pair's_order": {"agree": 77, "disagree": 0, "too_close_to_tell": 1}, "mean_difference": -0.0985, "mean_absolute_difference_as_percent_of_the_mean_size": 4.2, "mean_absolute_difference_in_changes_between_members_as_percent_of_their_mean_size": 5.0}, "PBEsol against r²SCAN": {"on_each_member's_sign": {"agree": 13, "disagree": 0}, "on_each_pair's_order": {"agree": 76, "disagree": 1, "too_close_to_tell": 1}, "mean_difference": -0.295, "mean_absolute_difference_as_percent_of_the_mean_size": 11.5, "mean_absolute_difference_in_changes_between_members_as_percent_of_their_mean_size": 10.1}, "RPBE against r²SCAN": {"on_each_member's_sign": {"agree": 12, "disagree": 0, "too_close_to_tell": 1}, "on_each_pair's_order": {"agree": 76, "disagree": 0, "too_close_to_tell": 2}, "mean_difference": -0.0462, "mean_absolute_difference_as_percent_of_the_mean_size": 6.3, "mean_absolute_difference_in_changes_between_members_as_percent_of_their_mean_size": 10.3}}}, {"quantity": "the static binding energy of an interstitial guest to the vacancy, positive where they attract, in eV", "methods_and_checks": ["Calculated in VASP, in an ideal crystal, at r²SCAN's structures, which began from learned potentials' searches. The other methods are single points. We found no sound measurement for this sort of guest and host, so these values are unchecked."], "members": [{"member": "H", "note": "Al has 2 kinds of site, and its lowest vacancy found is on the Wyckoff site 1a alone, and on the site 2d with the guest, so the binding energy includes that move.", "r²SCAN": 0.8, "r²SCAN+rVV10": 0.81, "PBEsol": 0.79, "RPBE": 0.65}, {"member": "He", "note": "Al has 2 kinds of site, and its lowest vacancy found is on the Wyckoff site 1a alone, and on the site 2d with the guest, so the binding energy includes that move. Its own record lists a doubt.", "r²SCAN": 0.13, "r²SCAN+rVV10": 0.1, "PBEsol": 0.05, "RPBE": 0.05}, {"member": "B", "note": "In the lowest interstitial at least one of the host's atoms has left its own site, which may take a high barrier. The values assume that such an atom stays near, though it may go off altogether and leave the guest with a vacancy. By the quicker settings, the guest in the undisturbed crystal lies about 0.5 eV higher, and would have a higher solution energy, a stronger binding to vacancies and perhaps a lower barrier, by up to that much. Al has 2 kinds of site, and its lowest vacancy found is on the Wyckoff site 1a with or without the guest. Its own record lists a doubt.", "r²SCAN": 2.83, "r²SCAN+rVV10": 2.86, "PBEsol": 2.83, "RPBE": 2.46}, {"member": "C", "note": "Al has 2 kinds of site, and its lowest vacancy found is on the Wyckoff site 1a with or without the guest.", "r²SCAN": 1.61, "r²SCAN+rVV10": 1.71, "PBEsol": 1.7, "RPBE": 1.2}, {"member": "N", "note": "In the lowest interstitial at least one of the host's atoms has left its own site, which may take a high barrier. The values assume that such an atom stays near, though it may go off altogether and leave the guest with a vacancy. By the quicker settings, the guest in the undisturbed crystal lies about 0.1 eV higher, and would have a higher solution energy, a stronger binding to vacancies and perhaps a lower barrier, by up to that much. Al has 2 kinds of site, and its lowest vacancy found is on the Wyckoff site 1a alone, and on the site 2d with the guest, so the binding energy includes that move. That vacancy isn't a plain one: with the guest a host atom takes another element's site. Its own record lists a doubt.", "r²SCAN": 0.89, "r²SCAN+rVV10": 0.92, "PBEsol": 1.03, "RPBE": 0.8}, {"member": "O", "note": "Al has 2 kinds of site, and its lowest vacancy found is on the Wyckoff site 1a alone, and on the site 2d with the guest, so the binding energy includes that move. That vacancy isn't a plain one: with the guest a host atom takes another element's site.", "r²SCAN": 0.77, "r²SCAN+rVV10": 0.77, "PBEsol": 0.83, "RPBE": 0.68}, {"member": "F", "note": "Al has 2 kinds of site, and its lowest vacancy found is on the Wyckoff site 1a alone, and on the site 2d with the guest, so the binding energy includes that move. That vacancy isn't a plain one: with the guest a host atom takes another element's site.", "r²SCAN": 0.76, "r²SCAN+rVV10": 0.77, "PBEsol": 0.84, "RPBE": 0.65}, {"member": "P", "note": "Al has 2 kinds of site, and its lowest vacancy found is on the Wyckoff site 1a alone, and on the site 2d with the guest, so the binding energy includes that move.", "r²SCAN": 3.62, "r²SCAN+rVV10": 3.64, "PBEsol": 3.48, "RPBE": 3.15}, {"member": "S", "note": "In the lowest interstitial at least one of the host's atoms has left its own site, which may take a high barrier. The values assume that such an atom stays near, though it may go off altogether and leave the guest with a vacancy. By the quicker settings, the guest in the undisturbed crystal lies about 0.5 eV higher, and would have a higher solution energy, a stronger binding to vacancies and perhaps a lower barrier, by up to that much. Al has 2 kinds of site, and its lowest vacancy found is on the Wyckoff site 1a alone, and on the site 2d with the guest, so the binding energy includes that move. Its own record lists a doubt.", "r²SCAN": 2.98, "r²SCAN+rVV10": 3.04, "PBEsol": 2.94, "RPBE": 2.4}, {"member": "Cl", "note": "In the lowest interstitial at least one of the host's atoms has left its own site, which may take a high barrier. The values assume that such an atom stays near, though it may go off altogether and leave the guest with a vacancy. By the quicker settings, the guest in the undisturbed crystal lies about 1.2 eV higher, and would have a higher solution energy, a stronger binding to vacancies and perhaps a lower barrier, by up to that much. Al has 2 kinds of site, and its lowest vacancy found is on the Wyckoff site 1a alone, and on the site 2d with the guest, so the binding energy includes that move. That vacancy isn't a plain one: with the guest a host atom leaves its site. Its own record lists a doubt.", "r²SCAN": 2.54, "r²SCAN+rVV10": 2.58, "PBEsol": 2.42, "RPBE": 2.17}, {"member": "Ar", "note": "Al has 2 kinds of site, and its lowest vacancy found is on the Wyckoff site 1a alone, and on the site 2d with the guest, so the binding energy includes that move. That vacancy isn't a plain one: with the guest a host atom leaves its site.", "r²SCAN": 3.49, "r²SCAN+rVV10": 3.51, "PBEsol": 3.3, "RPBE": 3.12}, {"member": "Br", "note": "In the lowest interstitial at least one of the host's atoms has left its own site, which may take a high barrier. The values assume that such an atom stays near, though it may go off altogether and leave the guest with a vacancy. Al has 2 kinds of site, and its lowest vacancy found is on the Wyckoff site 1a alone, and on the site 2d with the guest, so the binding energy includes that move. Its own record lists a doubt.", "r²SCAN": 3.35, "r²SCAN+rVV10": 3.4, "PBEsol": 3.35, "RPBE": 2.88}, {"member": "I", "note": "In the lowest interstitial at least one of the host's atoms has left its own site, which may take a high barrier. The values assume that such an atom stays near, though it may go off altogether and leave the guest with a vacancy. By the quicker settings, the guest in the undisturbed crystal lies about 1.4 eV higher, and would have a higher solution energy, a stronger binding to vacancies and perhaps a lower barrier, by up to that much. Al has 2 kinds of site, and its lowest vacancy found is on the Wyckoff site 1a alone, and on the site 2d with the guest, so the binding energy includes that move. Its own record lists a doubt.", "r²SCAN": 4.21, "r²SCAN+rVV10": 4.23, "PBEsol": 4.11, "RPBE": 3.69}], "agreement": {"margin": 0.03, "all methods": {"on_each_member's_sign": {"agree": 13, "disagree": 0}, "on_each_pair's_order": {"agree": 72, "disagree": 4, "too_close_to_tell": 2}}, "r²SCAN+rVV10 against r²SCAN": {"on_each_member's_sign": {"agree": 13, "disagree": 0}, "on_each_pair's_order": {"agree": 76, "disagree": 0, "too_close_to_tell": 2}, "mean_difference": 0.0277, "mean_absolute_difference_as_percent_of_the_mean_size": 1.5, "mean_absolute_difference_in_changes_between_members_as_percent_of_their_mean_size": 2.2}, "PBEsol against r²SCAN": {"on_each_member's_sign": {"agree": 13, "disagree": 0}, "on_each_pair's_order": {"agree": 74, "disagree": 2, "too_close_to_tell": 2}, "mean_difference": -0.0238, "mean_absolute_difference_as_percent_of_the_mean_size": 3.8, "mean_absolute_difference_in_changes_between_members_as_percent_of_their_mean_size": 7.4}, "RPBE against r²SCAN": {"on_each_member's_sign": {"agree": 13, "disagree": 0}, "on_each_pair's_order": {"agree": 73, "disagree": 1, "too_close_to_tell": 4}, "mean_difference": -0.314, "mean_absolute_difference_as_percent_of_the_mean_size": 14.6, "mean_absolute_difference_in_changes_between_members_as_percent_of_their_mean_size": 13.2}}}]}